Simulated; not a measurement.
{"formula": "Cs4Al2S5", "space_group": "P-1", "property": "relaxed structure and formation energy", "method": {"name": "r²SCAN+rVV10", "program": "dft"}, "notes": ["The hull is built from a list of measured and predicted phases of these elements, in the same method. Most of those were relaxed by a learned potential and then loosely by DFT, which in a few left the potential's cell as it was.", "A label such as Cs1 counts that element's sites, in the structure's order.", "The formation energy is relative to bcc Cs, fcc Al and orthorhombic S₈.", "The gap in r²SCAN+rVV10 is typically 20 to 30% too narrow, by our tests."], "structure": {"cell": {"a": 7.593, "b": 8.999, "c": 10.73, "alpha": 77.48, "beta": 85.97, "gamma": 80.38}, "sites": [["Cs", "2i", 0.0546, 0.1064, 0.2525], ["Cs", "2i", 0.2184, 0.5737, 0.3717], ["Cs", "2i", 0.4027, 0.7935, 0.9903], ["Cs", "2i", 0.4178, 0.8245, 0.5908], ["Al", "2i", 0.0921, 0.4137, 0.9031], ["Al", "2i", 0.2699, 0.2261, 0.7139], ["S", "2i", 0.0936, 0.1667, 0.8978], ["S", "2i", 0.1502, 0.1947, 0.5406], ["S", "2i", 0.1913, 0.455, 0.0852], ["S", "2i", 0.2577, 0.4853, 0.7247], ["S", "2i", 0.4562, 0.9038, 0.263]], "relaxed_in": "r²SCAN+rVV10", "before_relaxation": {"source": "a guess, made by putting other elements into another crystal's structure, and relaxing or resizing it with learned potentials", "space_group": "P-1", "cell": {"a": 7.963, "b": 8.873, "c": 10.883, "alpha": 78.06, "beta": 85.32, "gamma": 80.4}, "sites": [["Cs", "2i", 0.0621, 0.1019, 0.2547], ["Cs", "2i", 0.1972, 0.5761, 0.3734], ["Cs", "2i", 0.4203, 0.7902, 0.9866], ["Cs", "2i", 0.4239, 0.8219, 0.593], ["Al", "2i", 0.0943, 0.4126, 0.9044], ["Al", "2i", 0.2805, 0.228, 0.7151], ["S", "2i", 0.1203, 0.1585, 0.9001], ["S", "2i", 0.1657, 0.1893, 0.5472], ["S", "2i", 0.1824, 0.4669, 0.0819], ["S", "2i", 0.2455, 0.4935, 0.7256], ["S", "2i", 0.4521, 0.8904, 0.2678]]}}, "values": {"formation_energy_eV_per_atom": -1.546, "energy_above_hull_meV_per_atom": 0, "cohesive_energy_eV_per_atom": 3.91, "band_gap_eV": 3.55, "gap_is_direct": true, "least_direct_gap_eV": 3.55, "density_g_per_cm3": 3.51, "volume_Å3_per_atom": 32.06, "magnetic_order": "none", "dimensions_of_bonding": 3, "is_polar": false, "nearest_neighbours_Å": {"Al–S": 2.21, "Cs–S": 3.28}, "neighbours": {"Cs1": "7 S at 3.28 to 4.07 Å and 1 Cs at 3.87 Å", "Cs2": "8 S at 3.40 to 4.02 Å and 2 Al at 3.87 and 3.92 Å", "Cs3": "8 S at 3.36 to 4.23 Å, 2 Al at 4.10 and 4.12 Å and 4 Cs at 4.23 to 4.39 Å [1 more S at 4.68 Å]", "Cs4": "5 S at 3.44 to 3.55 Å", "Al1 and Al2": "4 S at 2.21 to 2.35 Å [AlS₄ tetrahedron, angles 95 to 117°]", "S1 and S4": "2 Al at 2.23 to 2.35 Å (82 to 83° apart) and 6 Cs at 3.46 to 4.23 Å", "S2 and S5": "1 Al at 2.21 to 2.22 Å and 6 Cs at 3.28 to 3.67 Å", "S3": "2 Al at 2.27 and 2.28 Å (82° apart) and 4 Cs at 3.50 to 3.65 Å"}, "shortest_distances_of_other_pairs_Å": {"Al–Al": 2.99, "Cs–Cs": 3.69}, "lowest_mixture_of_other_formulas": [{"formula": "Cs3AlS3", "space_group": "P2_1/c", "share_of_atoms": 0.636, "formation_energy_eV_per_atom": -1.524, "structure_is_by_analogy": true}, {"formula": "CsAlS2", "space_group": "C2/c", "share_of_atoms": 0.364, "formation_energy_eV_per_atom": -1.562, "structure_is_by_analogy": true}], "energy_above_that_mixture_meV_per_atom": -8}, "notes_on_the_results": {"notes": ["DFT reaches this structure both by itself and after a learned potential has taken the relaxation's first steps. No distortion of lower symmetry was looked for, except any that an order of spins or orbitals brings, so the crystal may be unstable against one.", "Through its 4 S, Al1 shares edges with 2 Al. Through its 4 S, Al2 shares an edge with 1 Al. That count leaves out Cs.", "Another structure of this formula, one built by analogy with a form of Cs₄In₂S₅, in space group P-1 too but with its atoms arranged differently, lies 11 meV per atom above the crystal.", "No moments survive from a start with parallel spins.", "The band gap is direct, at Γ."], "on_the_method": {"known_error": "On compounds with a large volume per atom in our tests, it missed measured formation enthalpies by 0.06 eV per atom and volumes by 1.7% on average. Its competing phases and elements may have used any of our builds. Put on one zero, their energies agreed within 0.13 meV per atom in nine of ten, but about one magnetic run in fifty ended in another state."}}, "run_times": {"relaxation_and_ground_state": ["The learned potential PET-MAD, first guess at the structure, which DFT may not use (22 atoms): 18 s on 4 vCPUs (AMD EPYC).", "r²SCAN+rVV10 single point, 3 runs (22 atoms): from 11 s (18 k-points, spin-polarised) to 16 s (60 k-points) on 16 vCPUs, summing to 42 s.", "r²SCAN+rVV10 relaxation, 3 runs (22 atoms): from 9 s (18 k-points, 2 steps) to 29 s (12 k-points, 5 steps) on 16 vCPUs, summing to 54 s.", "r²SCAN+rVV10 single point with band energies, 2 runs (22 atoms, 18 k-points): 15 s (bands at 37 k-points) and 28 s (bands at 94 k-points) on 16 vCPUs (AMD EPYC).", "Together these used 38 vCPU-minutes."]}}